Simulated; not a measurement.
{"formula": "La5Bi4S", "space_group": "Immm", "property": "orbital make-up of the electronic states", "method": {"name": "r²SCAN+rVV10, with Löwdin's projections of the states", "program": "our DFT code", "known_error": "In our tests on 61 crystals, our DFT code and VASP agreed within 0.05 eV on a centre and 1 point on a share nine times in ten, but another choice of orbitals often changes a share by 10 to 60% of itself, and typically moves a centre by 0.1 eV, or by 0.3 for an early metal's d and 0.7 for a metal's p."}, "notes": ["Our DFT code projects the states on free atoms' orbitals, made orthogonal by Löwdin's method, and our own script averages over energy, so counts and shares are approximate.", "A shell's centre is the mean energy of the middle 80% of its filled states, over all its element's atoms, and its marks are the means around their 10% and 90% points. Its count includes its share of the bonds, so a formally empty shell has one too.", "Energies are from the Fermi level, and states are counted down to −12 eV, or −17 for La 5d, Bi 6s, Bi 6p and S 3p. A shell may have gaps between its marks, so its centre is a mean and needn't be a level. Weight in a distant band can pull a mark far out, and the centre too.", "Densities of states are of both spins, and are converged to about 5%, except beside narrow peaks and in dips. Those at the Fermi level are averaged over about 0.1 eV, so beside a steep edge they take in its tail.", "The rest of the states lies in shells that aren't named, such as most elements' outer s, or in no orbital, as between the atoms. Most metals' empty p shells aren't projected on, so their neighbours' counts and shares take in part of that weight.", "The d shell of La is wide enough to take in part of the neighbours' states, so its weight in the filled states and at the Fermi level can be too high.", "The f shell of La is empty in the free atom, so its count is mixed in from other states, and its weight in the filled states and at the Fermi level depends much on the projection.", "These states are calculated without spin–orbit coupling, which would split Bi 6p."], "values": {"filled_shells": {"La 5d": {"electrons_per_atom": 2.0, "centre_eV": null, "lower_mark_eV": null, "upper_mark_eV": -0.9}, "La 4f": {"electrons_per_atom": 0.2, "centre_eV": -1.71, "lower_mark_eV": -4.3, "upper_mark_eV": -0.5}, "Bi 6s": {"electrons_per_atom": 1.6, "centre_eV": -10.65, "lower_mark_eV": -11.0, "upper_mark_eV": -10.4}, "Bi 6p": {"electrons_per_atom": 3.7, "centre_eV": -2.15, "lower_mark_eV": -3.1, "upper_mark_eV": -1.3}, "S 3p": {"electrons_per_atom": 4.7, "centre_eV": -4.23, "lower_mark_eV": -4.5, "upper_mark_eV": -3.4}}, "states_at_the_fermi_level_per_eV_per_atom": 0.31, "mean_states_per_eV_per_atom_in_ranges_from_the_fermi_level": {"−1.5 to 0 eV": 0.33, "−0.3 to 0 eV": 0.23, "0 to 0.3 eV": 0.34, "0 to 1.5 eV": 1.02}, "shares_at_the_fermi_level_percent": {"La 5d": 72, "Bi 6p": 12, "La 4f": 11, "S 3p": 1, "the rest": 4}, "states_at_the_fermi_level_per_eV_per_atom_of_its_element": {"La 5d": 0.45, "La 4f": 0.068, "Bi 6s": 0.002, "Bi 6p": 0.093, "S 3p": 0.027}}, "structure": {"cell": {"a": 4.57, "b": 6.517, "c": 22.92}, "sites": [["La", "2a", 0, 0, 0], ["La", "4i", 0, 0, 0.202], ["La", "4i", 0, 0, 0.4091], ["Bi", "4j", 0.5, 0, 0.0996], ["Bi", "4j", 0.5, 0, 0.3056], ["S", "2d", 0.5, 0, 0.5]], "relaxed_in": "r²SCAN+rVV10", "starting_structure": "a guess, made by putting other elements into a known structure and scaling its cell"}, "ground_state": {"method": "r²SCAN+rVV10", "program": "our DFT code", "energy_above_hull_meV_per_atom": 50, "magnetic_order": "none"}, "notes_on_the_results": {"notes": ["Part of La 5d lies far down, among the s bands, which pull its lower mark down to −7.9 eV, and can pull its centre too, which comes out at −2.51 eV, so neither is given as a value.", "Within 1.5 eV of the Fermi level the density of states, per eV and atom and averaged over about 0.1 eV, is highest (5.21) at the upper end of that range. Within 1.5 eV of the Fermi level it is lowest (0.073) at −0.55 eV."]}, "run_times": {"this_property": ["Our DFT code, r²SCAN+rVV10 single point with density of states (10 atoms, 8×8×8 k-mesh, 15×15×15 k-mesh for the density of states): 78 s on 16 vCPUs (AMD EPYC)."]}}